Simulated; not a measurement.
{"formula": "Ba2MgAs2", "space_group": "Ibam", "property": "effective masses", "method": {"name": "r²SCAN+rVV10 without spin–orbit coupling or phonons, as the bare bands' conductivity masses, averaged over each edge's carriers at 300 K", "program": "The DFT code and BoltzTraP2 26.3.1", "known_error": "In our tests against HSE06 with spin–orbit coupling, r²SCAN's mean masses were 8% off for the electrons of 12 semiconductors and 13% off for the holes of nine, which were mostly too light."}, "notes": ["A carrier's mass is the harmonic mean over directions.", "The distance to the next band is the least at one k-point, among the states within 0.1 eV of the edge.", "Coordinates of k are in the reciprocal axes of the conventional cell."], "caution": "The crystal's structure or ground state is in some doubt; see the notes after the results.", "structure": {"cell": {"a": 7.138, "b": 13.41, "c": 6.622}, "sites": [["Ba", "8j", 0.1762, 0.3569, 0], ["Mg", "4a", 0, 0, 0.25], ["As", "8j", 0.2111, 0.1094, 0]], "relaxed_in": "r²SCAN+rVV10", "starting_structure": "a guess, made by putting other elements into another crystal's structure, and relaxing or resizing it with learned potentials"}, "values": {"electron_mass_mₑ": 0.39, "electron_masses_by_direction_mₑ": {"along c": 0.21, "along b": 0.58, "along a": 0.8}, "electron_density_of_states_mass_mₑ": 0.44, "effective_density_of_conduction_states_at_300_K_per_cm3": 7.4e+18, "conduction_bottom_at": "zone-boundary point k = (0, 1, 0)", "distance_to_the_next_conduction_band_eV": 0.13, "hole_mass_mₑ": 0.45, "hole_masses_by_direction_mₑ": {"along c": 0.31, "along b": 0.41, "along a": 1.0}, "hole_density_of_states_mass_mₑ": 0.48, "effective_density_of_valence_states_at_300_K_per_cm3": 8.4e+18, "valence_top_at": "zone-boundary point k = (0, 1, 0)", "distance_to_the_next_valence_band_eV": 0.21}, "ground_state": {"method": "r²SCAN+rVV10", "program": "dft", "energy_above_hull_meV_per_atom": 0, "magnetic_order": "none"}, "notes_on_the_results": {"notes": ["The remaining notes are on the crystal's structure and ground state.", "At its size, the gap in r²SCAN+rVV10 is typically 20 to 40% too narrow, by our tests, and can be under half the real one."]}, "run_times": {"this_property": ["r²SCAN+rVV10 single point with band energies, 6 runs (10 atoms, 75 k-points): from 9 s (bands at 40 k-points) to 17 s (bands at 320 k-points) on 16 vCPUs (AMD EPYC), summing to 89 s.", "BoltzTraP2, band interpolation and Boltzmann transport (10 atoms, 5 bands, 636 irreducible k-points): 17 s on 4 vCPUs (AMD EPYC).", "Together these used 25 vCPU-minutes."]}}